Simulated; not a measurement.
{"formula": "BaAu4Zn2", "space_group": "I4/mmm", "property": "plasma frequency and Fermi velocity", "method": {"name": "r²SCAN", "program": "The DFT code and BoltzTraP2 26.3.1", "known_error": "In our tests on 28 metals, its plasma frequencies missed the measured ones by 13% in the median and were mostly too high, most of all in the magnets Fe and FeSn, at 1.7 and 2.6 times the measured."}, "notes": ["BoltzTraP2 interpolated the bands from 6736 irreducible k-points. The sums over the Fermi surface are at 300 K, without spin–orbit coupling. The plasma frequency is Drude's, unscreened. All electrons are taken to have one mean free path λ, which isn't calculated. Correlations that make electrons heavier are left out."], "values": {"plasma_frequency_eV": 4.64, "rms_fermi_velocity_1e5_m_per_s": 8.14, "resistivity_times_mean_free_path_1e-16_ohm_m2": 20.2, "lowest_plasma_frequency_eV": 4.55, "highest_plasma_frequency_eV": 4.82, "resistivity_times_mean_free_path_along_best_axis_1e-16_ohm_m2": 18.5, "resistivity_times_mean_free_path_along_worst_axis_1e-16_ohm_m2": 21.2}, "structure": {"cell": {"a": 7.182, "c": 5.452}, "sites": [["Ba", "2a", 0, 0, 0], ["Au", "8h", 0.3038, 0.3038, 0], ["Zn", "4d", 0, 0.5, 0.25]], "relaxed_in": "r²SCAN", "starting_structure": "a guess, made by putting other elements into a known structure and scaling its cell"}, "ground_state": {"method": "r²SCAN", "program": "dft", "energy_above_hull_meV_per_atom": 106, "magnetic_order": "none"}, "notes_on_the_results": {"notes": ["The plasma frequency is 4.55 eV in the ab plane and 4.82 along c, with a root mean square of 4.64. On their own k-mesh, these sums have 0.25 states per eV and atom at the Fermi level.", "The resistivity times λ is 21.2 × 10⁻¹⁶ Ω m² in the ab plane and 18.5 along c, with a harmonic mean of 20.2."]}, "run_times": {"this_property": ["r²SCAN single point with band energies, 2 runs (7 atoms, 7×7×7 k-mesh): 14 s (bands at 60 k-points) and 23 s (bands at 150 k-points) on 4 vCPUs (AMD EPYC).", "r²SCAN single point with band energies, 14 runs (7 atoms, 7×7×7 k-mesh): from 10 s (bands at 351 k-points) to 26 s (bands at 1,347 k-points) on 16 vCPUs (AMD EPYC), summing to 4.3 min.", "BoltzTraP2, band interpolation and Boltzmann transport, 5 runs (7 atoms, 5 bands): from 11 s (150 irreducible k-points) to 60 s (2,376 irreducible k-points) on 4 vCPUs (AMD EPYC), summing to 1.9 min.", "BoltzTraP2, band interpolation and Boltzmann transport (7 atoms, 5 bands, 6,736 irreducible k-points): 3.1 min on 32 vCPUs (AMD EPYC).", "Together these used 3.0 vCPU-hours."]}}